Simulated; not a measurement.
{"series": "Reactions of Rh(acac)3 in the gas: exchange at Rh–acac", "what_changes": "the other molecule", "about": "These values are gathered from the members' own records, and the series may have further members that aren't given here. A pair of members is compared in the methods that have both. The methods disagree on it if two put it in opposite orders, each by more than any stated margin, and it's otherwise too close to tell if one is within that margin. Signs are counted likewise. A percentage is null where the mean size is within the margin. Agreement between methods doesn't show that they're right.", "quantities": [{"quantity": "the reaction's enthalpy at 298 K, in kJ/mol", "methods_and_checks": ["Single points in def2-TZVPD in PySCF, on ωB97X-D3(BJ) structures (or in a few cases ωB97X-V's) that the learned potential OrbMol-v2 proposed, with harmonic thermal terms. Each is one reaction of free molecules in the gas, which was listed by rule, and the pair may react faster in another way. Against measurements on small molecules, ωB97M-V missed three of our five marks. Its reaction enthalpies are off by 7 kJ/mol on average (8%) in 27 cases with no transition metal, which passed, and by 20 (24%) in 14 with one, which missed. Its 16 rates of abstraction are off threefold on average, which passed. Its 12 other rates are off twentyfold, and their changes between like cases by 106%, which missed. The worst are its only two of transition metals: Ti(NMe2)4 with NH3 is ten million times too slow, for no known reason, and Fe(CO)4 with H2, which changes spin, 20,000 times too fast. Its 20 activation energies are off by 7 kJ/mol (42%), which missed. In that order CCSD(T), which lacks that Ti case, is off by 6%, 16%, elevenfold, eightfold and 21%. Four more cases have no calculated rate. Nearly all the rates are of silanes and germanes, and none is of Mo, W, Ru, Rh or Ir, nor of an exchange between centres, a silylation, an addition to an oxo or a transfer of O."], "members": [{"member": "Rh(acac)3 + AlH3 → RhH(acac)2 + AlH2(acac) (acac is acetylacetonate, C5H7O2)", "ωB97M-V": -194.4, "PW6B95-D3(BJ)": -202.5, "PBE0-D3(BJ)": -197.9, "r²SCAN-D4": -182.4}, {"member": "Rh(acac)3 + BH3 → RhH(acac)2 + BH2OC(CH3)(CHC(CH3)(O)) (acac is acetylacetonate, C5H7O2)", "note": "Its own record has doubts.", "ωB97M-V": -112.8, "PW6B95-D3(BJ)": -124.2, "PBE0-D3(BJ)": -123.3, "r²SCAN-D4": -97.7}, {"member": "Rh(acac)3 + CH3OH → Rh(CH3O)(acac)2 + Hacac (acac is acetylacetonate, C5H7O2)", "note": "Its own record has doubts.", "ωB97M-V": 148.4, "PW6B95-D3(BJ)": 141.3, "PBE0-D3(BJ)": 142.8, "r²SCAN-D4": 149.3}, {"member": "Rh(acac)3 + HCl → Rh(acac)2Cl + Hacac (acac is acetylacetonate, C5H7O2)", "ωB97M-V": 79.8, "PW6B95-D3(BJ)": 70.4, "PBE0-D3(BJ)": 70.3, "r²SCAN-D4": 88.2}, {"member": "Rh(acac)3 + HI → Rh(acac)2I + Hacac (acac is acetylacetonate, C5H7O2)", "ωB97M-V": 31.4, "PW6B95-D3(BJ)": 17.2, "PBE0-D3(BJ)": 17.5, "r²SCAN-D4": 41.7}, {"member": "Rh(acac)3 + SiH4 → Rh(SiH3)(acac)2 + Hacac (acac is acetylacetonate, C5H7O2)", "note": "Its own record has doubts.", "ωB97M-V": -1.3, "PW6B95-D3(BJ)": -10.0, "PBE0-D3(BJ)": -14.4, "r²SCAN-D4": 12.9}], "agreement": {"margin": 4.0, "all methods": {"on_each_member's_sign": {"agree": 5, "disagree": 1}, "on_each_pair's_order": {"agree": 15, "disagree": 0}}, "PW6B95-D3(BJ) against ωB97M-V": {"on_each_member's_sign": {"agree": 5, "disagree": 0, "too_close_to_tell": 1}, "on_each_pair's_order": {"agree": 15, "disagree": 0}, "mean_difference": -9.82, "mean_absolute_difference_as_percent_of_the_mean_size": 10.4, "mean_absolute_difference_in_changes_between_members_as_percent_of_their_mean_size": 2.0}, "PBE0-D3(BJ) against ωB97M-V": {"on_each_member's_sign": {"agree": 5, "disagree": 0, "too_close_to_tell": 1}, "on_each_pair's_order": {"agree": 15, "disagree": 0}, "mean_difference": -9.35, "mean_absolute_difference_as_percent_of_the_mean_size": 9.9, "mean_absolute_difference_in_changes_between_members_as_percent_of_their_mean_size": 3.2}, "r²SCAN-D4 against ωB97M-V": {"on_each_member's_sign": {"agree": 5, "disagree": 0, "too_close_to_tell": 1}, "on_each_pair's_order": {"agree": 15, "disagree": 0}, "mean_difference": 10.2, "mean_absolute_difference_as_percent_of_the_mean_size": 10.7, "mean_absolute_difference_in_changes_between_members_as_percent_of_their_mean_size": 3.9}}}, {"quantity": "the enthalpy of the fastest path's highest saddle over the free reactants at 298 K, in kJ/mol", "methods_and_checks": ["Single points in def2-TZVPD in PySCF, on ωB97X-D3(BJ) structures (or in a few cases ωB97X-V's) that the learned potential OrbMol-v2 proposed, with harmonic thermal terms. Each is one reaction of free molecules in the gas, which was listed by rule, and the pair may react faster in another way. Against measurements on small molecules, ωB97M-V missed three of our five marks. Its reaction enthalpies are off by 7 kJ/mol on average (8%) in 27 cases with no transition metal, which passed, and by 20 (24%) in 14 with one, which missed. Its 16 rates of abstraction are off threefold on average, which passed. Its 12 other rates are off twentyfold, and their changes between like cases by 106%, which missed. The worst are its only two of transition metals: Ti(NMe2)4 with NH3 is ten million times too slow, for no known reason, and Fe(CO)4 with H2, which changes spin, 20,000 times too fast. Its 20 activation energies are off by 7 kJ/mol (42%), which missed. In that order CCSD(T), which lacks that Ti case, is off by 6%, 16%, elevenfold, eightfold and 21%. Four more cases have no calculated rate. Nearly all the rates are of silanes and germanes, and none is of Mo, W, Ru, Rh or Ir, nor of an exchange between centres, a silylation, an addition to an oxo or a transfer of O."], "members": [{"member": "Rh(acac)3 + AlH3 → RhH(acac)2 + AlH2(acac) (acac is acetylacetonate, C5H7O2)", "ωB97M-V": 34.2, "PW6B95-D3(BJ)": 27.1, "PBE0-D3(BJ)": 33.6, "r²SCAN-D4": 30.6}, {"member": "Rh(acac)3 + BH3 → RhH(acac)2 + BH2OC(CH3)(CHC(CH3)(O)) (acac is acetylacetonate, C5H7O2)", "note": "Its own record has doubts.", "ωB97M-V": 3.3, "PW6B95-D3(BJ)": -5.7, "PBE0-D3(BJ)": -1.4, "r²SCAN-D4": -1.1}, {"member": "Rh(acac)3 + HCl → Rh(acac)2Cl + Hacac (acac is acetylacetonate, C5H7O2)", "ωB97M-V": 92.1, "PW6B95-D3(BJ)": 91.1, "PBE0-D3(BJ)": 91.3, "r²SCAN-D4": 87.0}, {"member": "Rh(acac)3 + HI → Rh(acac)2I + Hacac (acac is acetylacetonate, C5H7O2)", "ωB97M-V": 72.8, "PW6B95-D3(BJ)": 68.3, "PBE0-D3(BJ)": 67.6, "r²SCAN-D4": 70.3}, {"member": "Rh(acac)3 + SiH4 → Rh(SiH3)(acac)2 + Hacac (acac is acetylacetonate, C5H7O2)", "note": "Its own record has doubts.", "ωB97M-V": 121.7, "PW6B95-D3(BJ)": 115.0, "PBE0-D3(BJ)": 102.0, "r²SCAN-D4": 100.0}], "agreement": {"margin": 4.0, "all methods": {"on_each_member's_sign": {"agree": 4, "disagree": 0, "too_close_to_tell": 1}, "on_each_pair's_order": {"agree": 10, "disagree": 0}}, "PW6B95-D3(BJ) against ωB97M-V": {"on_each_member's_sign": {"agree": 4, "disagree": 0, "too_close_to_tell": 1}, "on_each_pair's_order": {"agree": 10, "disagree": 0}, "mean_difference": -5.66, "mean_absolute_difference_as_percent_of_the_mean_size": 8.7, "mean_absolute_difference_in_changes_between_members_as_percent_of_their_mean_size": 6.3}, "PBE0-D3(BJ) against ωB97M-V": {"on_each_member's_sign": {"agree": 4, "disagree": 0, "too_close_to_tell": 1}, "on_each_pair's_order": {"agree": 10, "disagree": 0}, "mean_difference": -6.2, "mean_absolute_difference_as_percent_of_the_mean_size": 9.6, "mean_absolute_difference_in_changes_between_members_as_percent_of_their_mean_size": 14.5}, "r²SCAN-D4 against ωB97M-V": {"on_each_member's_sign": {"agree": 4, "disagree": 0, "too_close_to_tell": 1}, "on_each_pair's_order": {"agree": 10, "disagree": 0}, "mean_difference": -7.46, "mean_absolute_difference_as_percent_of_the_mean_size": 11.5, "mean_absolute_difference_in_changes_between_members_as_percent_of_their_mean_size": 13.5}}}]}